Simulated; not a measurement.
{"formula": "Sn3O4", "space_group": "Pbam", "property": "effective masses", "method": {"name": "r²SCAN without spin–orbit coupling or phonons, as the bare bands' conductivity masses, averaged over each edge's carriers at 300 K", "program": "The DFT code and BoltzTraP2 26.3.1", "known_error": "In our tests against HSE06 with spin–orbit coupling, r²SCAN's mean masses were 8% off for the electrons of 12 semiconductors and 13% off for the holes of nine, which were mostly too light."}, "notes": ["A carrier's mass is the harmonic mean over directions.", "The distance to the next band is the least at one k-point, among the states within 0.1 eV of the edge.", "Coordinates of k are in the reciprocal axes of the conventional cell.", "The remaining notes are on the crystal's structure and ground state.", "The gap in r²SCAN is typically 20 to 30% too narrow, by our tests."], "caution": "Some of these results are doubtful; see the notes after them.", "structure": {"cell": {"a": 7.695, "b": 9.302, "c": 3.234}, "sites": [["Sn", "2a", 0, 0, 0], ["Sn", "4h", 0.1054, 0.3164, 0.5], ["O", "4g", 0.1682, 0.1726, 0], ["O", "4h", 0.1219, 0.8959, 0.5]], "relaxed_in": "r²SCAN", "starting_structure": "a guess, made by putting other elements into another crystal's structure, and relaxing or resizing it with learned potentials"}, "values": {"electron_mass_mₑ": 0.58, "electron_masses_by_direction_mₑ": {"along c": 0.31, "along b": 0.78, "along a": 1.6}, "electron_density_of_states_mass_mₑ": 1.4, "effective_density_of_conduction_states_at_300_K_per_cm3": 4e+19, "conduction_bottom_at": "near k = (0.41, 0, 0)", "distance_to_the_next_conduction_band_eV": 0.0, "hole_mass_mₑ": 0.89, "hole_masses_by_direction_mₑ": {"along c": 0.57, "along b": 1.0, "along a": 1.5}, "hole_density_of_states_mass_mₑ": 1.4, "effective_density_of_valence_states_at_300_K_per_cm3": 4.4e+19, "valence_top_at": "near k = (0, 0.44, 0.5)", "distance_to_the_next_valence_band_eV": 0.0}, "ground_state": {"method": "r²SCAN", "program": "dft", "energy_above_hull_meV_per_atom": 118, "magnetic_order": "none"}, "notes_on_the_results": {"notes": ["HSE06 puts the conduction bottom at zone-boundary point k = (0, 0, 0.5), so the electrons' masses may differ from these.", "The remaining notes are on the crystal's structure and ground state.", "Another structure of this formula, one built by analogy with a form of Pb₃O₄, in space group P4_2/mbc, lies 81 meV per atom below the crystal."]}, "run_times": {"this_property": ["r²SCAN single point with band energies, 2 runs (14 atoms, 40 k-points): 7 s (bands at 2 k-points) and 14 s (bands at 50 k-points) on 4 vCPUs (AMD EPYC).", "r²SCAN single point with band energies, 5 runs (14 atoms, 40 k-points): from 10 s (bands at 176 k-points) to 17 s (bands at 320 k-points) on 16 vCPUs (AMD EPYC), summing to 60 s.", "BoltzTraP2, band interpolation and Boltzmann transport (14 atoms, 4 bands, 696 irreducible k-points): 16 s on 4 vCPUs (Intel Xeon).", "Together these used 18 vCPU-minutes."]}}